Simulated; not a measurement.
{"subject": "Segregation of Ge to the Σ5 (310)[001] symmetric tilt boundary of Cu (fcc)", "series": ["Guests at the Σ5 (310)[001] symmetric tilt boundary of Cu (fcc), in which the guest changes", "Ge at the grain boundaries of Cu (fcc), in which the boundary changes", "Ge at the Σ5 (310)[001] symmetric tilt boundary of fcc metals, in which the host changes"], "method": "Plane-wave PAW r²SCAN, at a cutoff of 450 eV, with no spin–orbit coupling, zero-point energy or entropy. The periodic cell has 160 sites and one guest for every 0.81 nm² of the boundary, 9.1 Å from its images. Its size is fixed, and its second boundary, whose atoms are held, is 11.6 Å away. The learned potential PET-MAD proposed forms at the boundary from 22 starts. r²SCAN relaxed 6 of those forms, mostly the likeliest to be lowest. The perfect crystal, in a cell of 108 sites, was searched likewise. The starts had the guest both on sites and in holes, and an atom that it replaces goes to the perfect crystal. A guest beside a vacancy wasn't tried, and a large one may lie lower there. Relaxations ran to 0.015 eV/Å, looser than the program's default, on 4 k-points with a Gaussian smearing of 0.25 eV. Each energy is a single point on 32 k-points, at a smearing of 0.15 eV, with a search for lower electronic states, extrapolated to no smearing. In those the program solves a few k-points and interpolates to the rest, which isn't its default, and the search's trials take a coarser mesh. The other cells' meshes are about as dense. The other methods are such single points on r²SCAN's lowest structures, scaled to their own volume of Cu: PBEsol (360 eV, lengths × 0.9964) and RPBE (360 eV, lengths × 1.0269). Neighbours are an element's atoms up to 1.25 times as far as its nearest. A segregation energy is a form's energy less that of the guest's lowest form in the perfect crystal, so a negative one means that the boundary binds it. Whether the guest would dissolve or precipitate isn't tested.", "known_errors": "In our tests on 14 cases in metals, twice the area moved the lowest segregation energy by 0.04 eV on average (6% of the mean size, and at most 0.20 eV), and the change in the work of separation by 0.05 eV on average (5% of the mean size, and at most 0.39 eV). Harder searches on other potentials found a form over 0.05 eV lower, in the bulk or at the boundary, in none of 40 random cases, and on the faces in 1 of 40.", "lab_check": "This sort missed its lab check, of segregation energies in metals. Differences between guests' enthalpies in one metal were off by 0.43 eV, or 139% of their measured size. The median of three of our higher-energy boundaries stood for a polycrystal. Ours is the lowest site's energy at 0 K, while a measurement is made hot, and averages over many sites.", "clean_boundary": {"method": "r²SCAN", "crystal": "fcc", "sigma": 5, "disorientation_deg": 36.87, "energy_J_m2": 0.972, "excess_volume_A": 0.33, "work_of_separation_J_m2": 2.82, "roomiest_hole_radius_A": 2.03, "roomiest_hole_radius_in_the_bulk_A": 1.79, "repeat_in_coincidence_cells": 1, "found_by": "A search of 1,189 trials on interatomic potentials, ranked by the learned PET-MAD, varied the grains' slide, the boundary's number of atoms and its repeat, at the crystal's composition. r²SCAN relaxed the lowest candidates, and this is the lowest of those that ended soundly, or the simplest that ties with it."}, "in_the_perfect_crystal": [{"form": "in place of Cu", "r²SCAN": {"site_without_the_guest": {"neighbours": "12 Cu at a mean 2.53 Å", "Voronoi_volume_A3": 11.4}, "guest_to_neighbours_A": {"Cu": [2.55, 2.55, 2.55, 2.55, 2.55, 2.55, 2.55, 2.55, 2.55, 2.55, 2.55, 2.55]}, "guest_Voronoi_volume_A3": 11.8, "largest_move_of_the_host_A": 0.03, "guest_Bader_charge_e": -0.03}}], "at_the_boundary": [{"form": "in place of Cu, 1.1 Å from the plane", "such_places_per_nm2": 9.89, "r²SCAN": {"site_without_the_guest": {"neighbours": "10 Cu at a mean 2.49 Å", "Voronoi_volume_A3": 11.9}, "guest_to_neighbours_A": {"Cu": [2.3, 2.45, 2.46, 2.46, 2.48, 2.55, 2.55, 2.56, 2.69, 2.69]}, "guest_Voronoi_volume_A3": 12.4, "largest_move_of_the_host_A": 0.06, "guest_Bader_charge_e": -0.05, "segregation_energy_eV": -0.39}}, {"form": "in place of Cu, on the plane (the tightest site)", "such_places_per_nm2": 4.95, "r²SCAN": {"site_without_the_guest": {"neighbours": "10 Cu at a mean 2.47 Å", "Voronoi_volume_A3": 11.4}, "guest_to_neighbours_A": {"Cu": [2.43, 2.43, 2.45, 2.45, 2.45, 2.45, 2.56, 2.56, 2.59, 2.59]}, "guest_Voronoi_volume_A3": 11.8, "largest_move_of_the_host_A": 0.06, "guest_Bader_charge_e": -0.11, "segregation_energy_eV": -0.37}}, {"form": "in place of Cu, 1.6 Å from the plane", "such_places_per_nm2": 9.89, "r²SCAN": {"site_without_the_guest": {"neighbours": "11 Cu at a mean 2.54 Å", "Voronoi_volume_A3": 12.2}, "guest_to_neighbours_A": {"Cu": [2.43, 2.43, 2.54, 2.54, 2.55, 2.55, 2.56, 2.57, 2.57, 2.58, 2.97]}, "guest_Voronoi_volume_A3": 12.6, "largest_move_of_the_host_A": 0.16, "guest_Bader_charge_e": 0.0, "segregation_energy_eV": -0.15}}, {"form": "in place of Cu, on the plane (the roomiest site)", "such_places_per_nm2": 4.95, "r²SCAN": {"site_without_the_guest": {"neighbours": "14 Cu at a mean 2.75 Å", "Voronoi_volume_A3": 14.1}, "guest_to_neighbours_A": {"Cu": [2.57, 2.57, 2.61, 2.62, 2.62, 2.62, 2.89, 2.89, 2.9, 2.9, 2.9, 2.9, 2.91, 2.93]}, "guest_Voronoi_volume_A3": 14.4, "largest_move_of_the_host_A": 0.06, "guest_Bader_charge_e": 0.02, "segregation_energy_eV": -0.14}}, {"form": "in place of Cu, 2.1 Å from the plane", "such_places_per_nm2": 9.89, "r²SCAN": {"site_without_the_guest": {"neighbours": "12 Cu at a mean 2.56 Å", "Voronoi_volume_A3": 11.8}, "guest_to_neighbours_A": {"Cu": [2.41, 2.43, 2.53, 2.54, 2.55, 2.55, 2.57, 2.57, 2.58, 2.58, 2.98, 2.99]}, "guest_Voronoi_volume_A3": 12.3, "largest_move_of_the_host_A": 0.17, "guest_Bader_charge_e": -0.03, "segregation_energy_eV": -0.12}}, {"form": "in place of Cu, 2.7 Å from the plane", "such_places_per_nm2": 9.89, "r²SCAN": {"site_without_the_guest": {"neighbours": "12 Cu at a mean 2.55 Å", "Voronoi_volume_A3": 11.6}, "guest_to_neighbours_A": {"Cu": [2.45, 2.45, 2.53, 2.53, 2.54, 2.54, 2.55, 2.57, 2.59, 2.59, 2.61, 3.05]}, "guest_Voronoi_volume_A3": 12.0, "largest_move_of_the_host_A": 0.18, "guest_Bader_charge_e": -0.03, "segregation_energy_eV": -0.09}}], "lowest_form": {"segregation_energy_eV": {"r²SCAN": -0.39, "PBEsol": -0.38, "RPBE": -0.33}, "agreement": "The methods agree on the sign. In r²SCAN, PBEsol and RPBE the boundary binds the guest. They span 0.06 eV, or 15% of the largest."}, "cohesion": {"method": "The cell is parted at the weakest cut that was found for the clean boundary (others may be as weak) by 13 Å of vacuum, with a dipole correction, and relaxed. The change in the work of separation is the guest's energy on the faces less that in its lowest form at the boundary (Rice and Wang's measure), so a positive one strengthens it and a negative one embrittles it. This is ideal brittle parting, with no plasticity, and it matters only as far as the guest gathers there. r²SCAN relaxed 3 of the potential's forms on the faces.", "lab_check": "This sort passed its lab check, of the sign of a guest's effect on cohesion in metals. Most of those measurements are loose, and the size of the change is unchecked.", "with_the_guest_in_its_lowest_form_on_or_just_under_either_face": {"form": "added, 0.6 Å beyond the outermost plane of a face", "r²SCAN": {"guest_to_neighbours_A": {"Cu": [2.46, 2.47, 2.47, 2.49, 2.49, 2.5]}, "largest_move_of_the_host_A": 0.14, "guest_Bader_charge_e": -0.06, "change_in_work_function_eV": 0.16, "segregation_energy_eV": -0.99}, "change_in_work_of_separation_eV_per_guest": {"r²SCAN": -0.6, "PBEsol": -0.53, "RPBE": -0.44}, "at_this_coverage": {"r²SCAN": {"J_m2": -0.12, "percent_of_the_clean_work": -4.2}}, "agreement": "The methods agree on the sign. In r²SCAN, PBEsol and RPBE it lowers the work of separation of the boundary. They span 0.16 eV, or 27% of the largest."}, "with_the_guest_left_where_that_cut_finds_it": {"form": "0.6 Å beyond the outermost plane of a face, with one Cu site left empty on the other face", "r²SCAN": {"site_without_the_guest": {"neighbours": "6 Cu at a mean 2.46 Å"}, "guest_to_neighbours_A": {"Cu": [2.46, 2.47, 2.47, 2.49, 2.49, 2.5]}, "largest_move_of_the_host_A": 0.14, "guest_Bader_charge_e": -0.06, "change_in_work_function_eV": 0.16, "segregation_energy_eV": -0.95}, "change_in_work_of_separation_eV_per_guest": {"r²SCAN": -0.56, "PBEsol": -0.49, "RPBE": -0.41}, "at_this_coverage": {"r²SCAN": {"J_m2": -0.11, "percent_of_the_clean_work": -3.9}}, "agreement": "The methods agree on the sign. In r²SCAN, PBEsol and RPBE it lowers the work of this parting, which isn't the easiest. They span 0.15 eV, or 27% of the largest."}}, "structure": {"about": "The lowest form at the boundary, relaxed in r²SCAN, in Å, from the guest outwards. The boundary is normal to z.", "cell": [[7.151, 5.654, 0.0], [-7.151, 5.654, 0.0], [0.0, 0.0, 23.268]], "atoms": "Ge 0.00 0.00 0.00; Cu 0.00 0.03 2.30; Cu 0.00 -2.24 -0.99; Cu 1.79 -0.56 -1.58; Cu -1.80 -0.56 -1.58; Cu 0.00 1.20 -2.17; Cu 0.00 2.28 1.14; Cu 1.80 1.76 -0.44; Cu -1.80 1.76 -0.44; Cu 1.82 -1.60 1.18; Cu -1.82 -1.59 1.19; Cu 0.00 -1.11 -3.28; Cu 3.59 0.02 -0.01; Cu -3.59 0.01 -0.01; Cu 0.00 3.46 -0.98; Cu 0.00 -3.42 1.14; Cu -1.79 1.76 2.72; Cu 1.79 1.76 2.72; Cu 0.00 -2.21 3.25; Cu 3.57 0.03 2.29; Cu -3.57 0.02 2.29; Cu 1.79 -0.54 3.86; Cu 1.79 -2.80 -2.71; Cu 1.79 0.60 -3.85; Cu -1.79 -0.54 3.86; Cu -1.79 -2.80 -2.71; Cu -1.79 0.60 -3.85; Cu 3.57 -2.21 -0.97; Cu -3.58 -2.21 -0.97; Cu 1.79 -3.92 -0.43; Cu -1.79 -3.91 -0.43; Cu 1.79 2.86 -2.71; Cu -1.80 2.87 -2.71; Cu 3.57 1.18 -2.16; Cu -3.58 1.18 -2.16; Cu 3.57 2.25 1.14; Cu -3.58 2.25 1.14; Cu 0.00 1.20 4.44; Cu 1.79 4.09 1.14; Cu -1.80 4.09 1.14; Cu 0.00 3.44 3.25; Cu 3.57 -1.10 -3.27; Cu -3.58 -1.10 -3.27; Cu 0.00 -4.48 -2.16; Cu 0.00 2.30 -4.41; Cu 1.78 -3.91 2.70; Cu -1.79 -3.91 2.71; Cu 3.56 -2.20 3.24; Cu -3.57 -2.20 3.24; Cu 0.00 0.04 -5.54; Cu 1.78 -1.67 -4.97; Cu -1.79 -1.67 -4.97; Cu 0.00 -3.36 -4.41; Cu 0.00 4.55 -3.27; Cu 5.36 -0.55 -1.58; Cu -5.36 -0.55 -1.58; Cu 0.00 -5.64 -0.01; Cu 0.00 -1.09 5.54; Cu 3.57 1.19 4.44; Cu -3.58 1.19 4.44; Cu 1.78 -2.78 4.97; Cu -1.79 -2.79 4.97; Cu 1.79 2.87 4.98; Cu -1.80 2.87 4.97; Cu 0.00 -5.65 2.29; Cu 3.57 2.30 -4.42; Cu -3.58 2.30 -4.42; Cu 0.00 -4.47 4.43; Cu 1.78 0.61 6.12; Cu -1.79 0.61 6.12; Cu 3.57 0.03 -5.53; Cu -3.58 0.03 -5.53; Cu 1.78 1.73 -6.12; Cu -1.79 1.73 -6.12; Cu 1.78 3.99 -4.97; Cu -1.79 3.99 -4.97; Cu 5.36 -0.55 3.85; Cu 5.36 0.59 -3.85; Cu -5.36 -0.55 3.85; Cu -5.36 0.60 -3.85; Cu 3.57 -1.09 5.54; Cu -3.58 -1.09 5.54; Cu -0.01 -2.23 -6.67; Cu 0.00 2.31 6.68; Cu 0.00 4.56 5.54; Cu 1.78 -0.55 -7.21; Cu -1.79 -0.55 -7.21; Cu 0.00 -3.35 6.68; Cu 1.78 -3.92 -6.11; Cu -1.79 -3.92 -6.11; Cu -0.01 3.42 -6.67; Cu 1.78 -1.66 7.23; Cu -1.79 -1.66 7.23; Cu -0.01 0.04 7.80; Cu -0.01 -5.62 -5.53; Cu -0.01 1.19 -7.80; Cu 3.57 -2.23 -6.68; Cu -3.58 -2.23 -6.68; Cu 3.57 2.31 6.68; Cu -3.58 2.31 6.68; Cu 5.36 0.61 6.11; Cu -5.37 0.61 6.11; Cu -1.79 3.99 7.24; Cu 1.78 3.99 7.24; Cu 3.57 0.04 7.80; Cu -3.58 0.04 7.80; Cu 3.57 1.19 -7.80; Cu -3.58 1.19 -7.80; Cu 1.78 1.74 8.38; Cu -1.79 1.74 8.38; Cu -0.01 -4.47 -7.80; Cu 5.36 -0.55 -7.21; Cu -0.01 -1.10 -8.94; Cu -5.37 -0.55 -7.21; Cu 1.78 -2.80 -8.40; Cu -1.79 -2.80 -8.40; Cu 1.78 2.85 -8.40; Cu -1.80 2.85 -8.40; Cu -0.01 -2.23 8.94; Cu 1.78 -3.92 8.38; Cu -1.79 -3.92 8.38; Cu 1.78 0.62 -9.35; Cu -1.79 0.62 -9.35; Cu -0.01 3.43 8.94; Cu -0.01 -5.62 7.80; Cu 1.78 -0.55 9.48; Cu -1.79 -0.55 9.48; Cu 3.57 -1.10 -8.94; Cu -3.58 -1.10 -8.94; Cu 3.57 -2.23 8.94; Cu -3.58 -2.23 8.94; Cu -0.01 4.55 -8.94; Cu -0.01 1.19 10.07; Cu -0.01 2.21 -10.50; Cu 3.57 1.19 10.07; Cu -3.58 1.19 10.07; Cu 1.78 -1.61 -10.50; Cu -1.79 -1.61 -10.50; Cu 5.36 0.62 -9.35; Cu -5.37 0.62 -9.35; Cu 5.36 -0.55 9.48; Cu -5.37 -0.55 9.48; Cu -0.01 -4.47 10.07; Cu -0.01 -3.45 -10.50; Cu 1.78 -2.80 10.67; Cu -1.79 -2.80 10.67; Cu 1.78 2.85 10.67; Cu -1.79 2.85 10.67; Cu -0.01 -1.10 11.21; Cu 3.57 2.21 -10.50; Cu -3.58 2.21 -10.50; Cu 1.78 4.04 -10.50; Cu -1.79 4.04 -10.50; Cu 1.78 0.62 11.62; Cu -1.79 0.62 11.62; Cu 3.57 -1.10 11.21; Cu -3.58 -1.10 11.21; Cu -0.01 4.55 11.21; Cu 5.36 0.62 11.62; Cu -5.37 0.62 11.62"}, "run_times": ["relaxations with the learned potential PET-MAD, which propose the guest's sites, 3 runs (108 to 160 atoms): 102 to 263 s each on 16 vCPUs (AMD EPYC, Intel Xeon).", "r²SCAN relaxation, 12 runs (108 to 160 atoms): 84 to 192 s each on 8 vCPUs (AMD EPYC).", "r²SCAN single point, with a search for lower electronic states, in the DFT code, 2 runs (108 to 160 atoms): 354 to 800 s each on 16 vCPUs (AMD EPYC).", "r²SCAN single point, with a search for lower electronic states, in the DFT code, 7 runs (108 to 161 atoms): 36 to 87 s each on one H200.", "PBEsol stresses of the perfect crystal, for its lattice, in the DFT code (1 atoms): 4 s on 16 vCPUs (AMD EPYC).", "PBEsol single point, with a search for lower electronic states, in the DFT code, 2 runs (108 atoms): 317 to 319 s each on 8 vCPUs (AMD EPYC).", "RPBE stresses of the perfect crystal, for its lattice, in the DFT code (1 atoms): 5 s on 16 vCPUs (AMD EPYC).", "RPBE single point, with a search for lower electronic states, in the DFT code, 2 runs (108 atoms): 344 to 466 s each on 8 vCPUs (AMD EPYC).", "r²SCAN single point, with a search for lower electronic states, in the DFT code, 3 runs (160 atoms): 58 to 64 s each on one H100.", "PBEsol single point, with a search for lower electronic states, in the DFT code, 3 runs (160 to 161 atoms): 25 to 34 s each on one H200.", "PBEsol single point, with a search for lower electronic states, in the DFT code (160 atoms): 26 s on one H100.", "RPBE single point, with a search for lower electronic states, in the DFT code, 4 runs (160 to 161 atoms): 26 to 37 s each on one H200.", "r²SCAN relaxation, 5 runs (160 to 161 atoms): 147 to 195 s each on 16 vCPUs (AMD EPYC).", "PBEsol single point, with a search for lower electronic states, in the DFT code (160 atoms): 970 s on 16 vCPUs (AMD EPYC).", "RPBE single point, with a search for lower electronic states, in the DFT code (160 atoms): 917 s on 16 vCPUs (AMD EPYC)."]}